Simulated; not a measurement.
{"series": "Ag clusters on Co(0001)", "what_changes": "the number of atoms", "about": "These values are gathered from the members' own records, and the series may have further members that aren't given here. A pair of members is compared in the methods that have both. The methods disagree on it if two put it in opposite orders, each by more than any stated margin, and it's otherwise too close to tell if one is within that margin. Signs are counted likewise. A percentage is null where the mean size is within the margin. Agreement between methods doesn't show that they're right.", "quantities": [{"quantity": "binding of the last atom, against a lone adatom, in eV", "methods_and_checks": ["Slab DFT in our DFT code, on the lowest flat and heaped clusters that a search with learned potentials and DFT found. Each semilocal method relaxed those, and any hybrid's or VASP's values are single points. A positive binding is a gain. One that breaks or much stretches a bond of the slab counts as reacted, and is used only where no other was found, or where most clusters react. A cluster is heaped if an atom sits on top of others, or stands over 1.2 Å above one and clearly further from the slab, so an upright one counts. Any other is called flat, and can be tilted, puckered or even three-dimensional. Either may be a saddle. This method missed our own marks against measurements. In r²SCAN+rVV10, dimers' binding on metals had a median error of 47% (0.09 eV; always guessing the measured median gives 34%), too strong in 6 of 14, with the right sign in 10 of 11 changes over 0.1 eV. Lone atoms' binding, nearly all on metals, had a median error of 26% (0.53 eV; always guessing the measured median gives 15%), too strong in 21 of 26, with the right sign in 48 of 62 changes over 0.1 eV. Whether the flat cluster of six is the lower gave the observed wetting in 50 of 59 pairs, and wrongly said 'wets' in 9 and 'does not wet' in 0, while guessing that metals alone are wetted gets 50. No nitride, silica or passivated face was among these. The search can miss a form's lowest cluster, and the slab, its mesh or a sheet's cell can be too small. A search of twice the effort from another seed, on 25 random pairs whose surface mostly stays intact, ended over 0.1 eV lower for 8 of 129 structures and as much higher for 1 (by at most 1.2 eV, or 11% of that one's binding against free atoms). It found 6 forms that the first hadn't, and missed 3. With a denser mesh (and a metal one layer thicker) or a wider sheet, the binding per atom of 12 clusters of four against free atoms moved by at most 0.09 eV (2%). Heaped less flat moved by at most 0.11 eV (10% of its mean size), but for one case whose new search missed the lowest heap, by 2.0 eV."], "members": [{"member": "2 atoms", "RPBE": 0.05, "r²SCAN+rVV10": 0.12}, {"member": "3 atoms", "RPBE": 0.06, "r²SCAN+rVV10": 0.26}, {"member": "4 atoms", "RPBE": 0.11, "r²SCAN+rVV10": 0.23}], "agreement": {"margin": 0.05, "r²SCAN+rVV10 against RPBE": {"on_each_member's_sign": {"agree": 2, "disagree": 0, "too_close_to_tell": 1}, "on_each_pair's_order": {"agree": 1, "disagree": 0, "too_close_to_tell": 2}, "mean_difference": 0.13, "mean_absolute_difference_as_percent_of_the_mean_size": 177.3, "mean_absolute_difference_in_changes_between_members_as_percent_of_their_mean_size": null}}}, {"quantity": "energy per atom over the bulk metal, in eV", "methods_and_checks": ["Slab DFT in our DFT code, on the lowest flat and heaped clusters that a search with learned potentials and DFT found. Each semilocal method relaxed those, and any hybrid's or VASP's values are single points. A positive binding is a gain. One that breaks or much stretches a bond of the slab counts as reacted, and is used only where no other was found, or where most clusters react. A cluster is heaped if an atom sits on top of others, or stands over 1.2 Å above one and clearly further from the slab, so an upright one counts. Any other is called flat, and can be tilted, puckered or even three-dimensional. Either may be a saddle. This method missed our own marks against measurements. In r²SCAN+rVV10, dimers' binding on metals had a median error of 47% (0.09 eV; always guessing the measured median gives 34%), too strong in 6 of 14, with the right sign in 10 of 11 changes over 0.1 eV. Lone atoms' binding, nearly all on metals, had a median error of 26% (0.53 eV; always guessing the measured median gives 15%), too strong in 21 of 26, with the right sign in 48 of 62 changes over 0.1 eV. Whether the flat cluster of six is the lower gave the observed wetting in 50 of 59 pairs, and wrongly said 'wets' in 9 and 'does not wet' in 0, while guessing that metals alone are wetted gets 50. No nitride, silica or passivated face was among these. The search can miss a form's lowest cluster, and the slab, its mesh or a sheet's cell can be too small. A search of twice the effort from another seed, on 25 random pairs whose surface mostly stays intact, ended over 0.1 eV lower for 8 of 129 structures and as much higher for 1 (by at most 1.2 eV, or 11% of that one's binding against free atoms). It found 6 forms that the first hadn't, and missed 3. With a denser mesh (and a metal one layer thicker) or a wider sheet, the binding per atom of 12 clusters of four against free atoms moved by at most 0.09 eV (2%). Heaped less flat moved by at most 0.11 eV (10% of its mean size), but for one case whose new search missed the lowest heap, by 2.0 eV."], "members": [{"member": "2 atoms", "RPBE": 0.04, "r²SCAN+rVV10": 0.28}, {"member": "3 atoms", "RPBE": 0.03, "r²SCAN+rVV10": 0.21}, {"member": "4 atoms", "RPBE": 0.01, "r²SCAN+rVV10": 0.19}], "agreement": {"margin": 0.04, "r²SCAN+rVV10 against RPBE": {"on_each_member's_sign": {"agree": 0, "disagree": 0, "too_close_to_tell": 3}, "on_each_pair's_order": {"agree": 0, "disagree": 0, "too_close_to_tell": 3}, "mean_difference": 0.2, "mean_absolute_difference_as_percent_of_the_mean_size": null, "mean_absolute_difference_in_changes_between_members_as_percent_of_their_mean_size": null}}}, {"quantity": "heaped less flat, for the whole cluster (positive if flat is lower), in eV", "methods_and_checks": ["Slab DFT in our DFT code, on the lowest flat and heaped clusters that a search with learned potentials and DFT found. Each semilocal method relaxed those, and any hybrid's or VASP's values are single points. A positive binding is a gain. One that breaks or much stretches a bond of the slab counts as reacted, and is used only where no other was found, or where most clusters react. A cluster is heaped if an atom sits on top of others, or stands over 1.2 Å above one and clearly further from the slab, so an upright one counts. Any other is called flat, and can be tilted, puckered or even three-dimensional. Either may be a saddle. This method missed our own marks against measurements. In r²SCAN+rVV10, dimers' binding on metals had a median error of 47% (0.09 eV; always guessing the measured median gives 34%), too strong in 6 of 14, with the right sign in 10 of 11 changes over 0.1 eV. Lone atoms' binding, nearly all on metals, had a median error of 26% (0.53 eV; always guessing the measured median gives 15%), too strong in 21 of 26, with the right sign in 48 of 62 changes over 0.1 eV. Whether the flat cluster of six is the lower gave the observed wetting in 50 of 59 pairs, and wrongly said 'wets' in 9 and 'does not wet' in 0, while guessing that metals alone are wetted gets 50. No nitride, silica or passivated face was among these. The search can miss a form's lowest cluster, and the slab, its mesh or a sheet's cell can be too small. A search of twice the effort from another seed, on 25 random pairs whose surface mostly stays intact, ended over 0.1 eV lower for 8 of 129 structures and as much higher for 1 (by at most 1.2 eV, or 11% of that one's binding against free atoms). It found 6 forms that the first hadn't, and missed 3. With a denser mesh (and a metal one layer thicker) or a wider sheet, the binding per atom of 12 clusters of four against free atoms moved by at most 0.09 eV (2%). Heaped less flat moved by at most 0.11 eV (10% of its mean size), but for one case whose new search missed the lowest heap, by 2.0 eV."], "members": [{"member": "3 atoms", "RPBE": 0.68, "r²SCAN+rVV10": 1.25}, {"member": "4 atoms", "RPBE": 0.44, "r²SCAN+rVV10": 0.79}], "agreement": {"margin": 0.05, "r²SCAN+rVV10 against RPBE": {"on_each_member's_sign": {"agree": 2, "disagree": 0}, "on_each_pair's_order": {"agree": 1, "disagree": 0}, "mean_difference": 0.46, "mean_absolute_difference_as_percent_of_the_mean_size": 82.1, "mean_absolute_difference_in_changes_between_members_as_percent_of_their_mean_size": 91.7}}}]}